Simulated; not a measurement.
{"film": "amorphous InGaZnO₄ (cooled at 3 K/ps)", "defect": "an added H₂ molecule", "series": "H₂ molecules in amorphous InGaZnO₄ (cooled at 3 K/ps), from site to site", "method": "Plane-wave PAW DFT in our DFT code, at the one k-point (¼, ¼, ¼) and at the film's own fixed lattice. r²SCAN found the structures, with the middle of a smooth cutoff at 330 eV in the searches and then at 540 eV. HSE06, DD-PBE0 and HISS are single points at those structures, at 510 eV. DD-PBE0 has 1/ε∞ = 0.275 of exact exchange, by the film's calculated ε∞, and HISS is a double range-separated hybrid. An even number of electrons was relaxed without spin, and then tested for a lower magnetic state in r²SCAN, but in the hybrids only at saddles with a narrow gap. \"HSE06, relaxed\" is no single point, but has each structure converged again in HSE06. At each charge DFT relaxed starting structures about the site, and for a full shell that stayed there a learned potential proposed more. The lowest form at the site was taken, which needn't be the lowest in the cell. Where hops were searched, it then settled, step by step, into any lower minimum that it reaches with its electrons kept, either over less than 0.2 eV or, if that minimum is no hop away, by a way no higher than its lowest hop. Values are for the settled form unless they say otherwise. Only intact H₂ was searched, and a split pair may lie lower. Its turning is treated as a harmonic vibration, which is crude in a wide void. A hop moves an O or H by over 1.5 Å to another site, or changes what an H is bonded to. It keeps any trapped electrons at every minimum and saddle on its way, and in r²SCAN has a barrier back of at least 0.15 eV. Its barrier is r²SCAN's highest saddle over the start, with no zero-point energy or correction for images. Where it has several, those within 0.1 eV of that one were tested too, and some lower ones, as where its prefactor is large. Its rate adds the waiting time over any of them that lengthens the wait by a quarter or more in some method. An untested one may still be the slowest. A rate is along that one way, and counts no time in any minimum but the start. A hop's end may fall further. A single hop may be undone, so these aren't the activation energies of diffusion. Climbing-image nudged elastic bands (NEBs) ran towards the likeliest neighbouring minima. A saddle was sought at each hump, and any that converged was relaxed down both sides, until saddles, or NEBs with no hump, joined the two ends, or a few rounds had run. The lowest hops found are given, with each sort of end in turn. Rates are from harmonic transition-state theory with quantum modes and no thermal expansion, times Skodje and Truhlar's tunnelling factor for a parabolic barrier. A prefactor is one saddle's rate divided by exp(−barrier/kT), so it includes the zero-point energy, which the barrier leaves out. Every method's rate has r²SCAN's prefactor, in which any other mode within 15 cm⁻¹ of zero counts as 15. The modes are the whole cell's, at the lower cutoff. Structures and charges are r²SCAN's. In, Ga and Zn count as bonded to O within 2.65, 2.35 and 2.5 Å, and to H within 2.45, 2.2 and 2.25. A bond to O is broken or made if it passes that by 0.15 Å on both sides. Coordinates are in Å from the O, the vacant site, the H or the middle of two H.", "film's_making": "The film is modelled by 8 cubic, periodic and stoichiometric cells of 168 atoms, with no surface and no hydrogen of their own. A learned potential cooled each from a melt, at 3 K/ps from 1,900 to 700 K, at no pressure. r²SCAN relaxed the cells to zero pressure, though a cube keeps a shear stress of about 1 GPa, and aged them: it put a vacancy (neutral, and +2) or a proton at each O, or a hydride beside each metal atom, relaxed, undid that and relaxed again, and kept any form that was over 0.04 eV lower with no O–O or metal–metal bond. A wider search can still find lower ones. A sputtered or ALD film isn't made so, and its structure may differ.", "known_errors": "At 34 sites r²SCAN's search was repeated with twice the effort and another seed. Of their 50 lowest barriers, 37 stayed within 0.05 eV. The rest moved by a median of 24%, and three several-fold, mostly as the defect began in another form. At the full cutoff and with opposite finite differences, 12 hops' r²SCAN prefactors moved by 0.08 of a decade (root mean square; 20%), but the harmonic approximation itself wasn't tested. Converged again in cells eight times as large, in r²SCAN at the lower cutoff, 61 barriers moved by 0.10 eV (root mean square; 12% of their mean), and most where the defect rearranges the film widely. Nine more had saddles whose filled level lay over r²SCAN's conduction edge or within 0.3 eV of it, and at least four of those ionised. Even with their electrons kept at the defect, the nine fell by 25% on average (17% in HSE06 at those structures), and two by over 75%. At the same structures, 31 r²SCAN barriers differed in VASP by 0.05 eV (root mean square; 6%). Against the RPA at the same structures, 36 barriers of defects with H were on average 12% lower in r²SCAN, and 7 to 8% in HSE06 and DD-PBE0, while HISS's scattered by 12%. For 24 of bare vacancies, the root mean square difference was 5% in HSE06 and DD-PBE0, 10% in r²SCAN and 14% in HISS.", "lab_check": "We found no measured barrier or rate that is known to be this defect's, so these values are unchecked. Models of films' anneals and transistors' drift that were built on like calculations have missed their tests against measurements.", "cell": {"atoms": "In24 Ga24 Zn24 O96", "side_Å": 12.95, "film's_density_g/cm³": 5.88}, "site": "cell 2, site 127, an O that was chosen beside its cell's widest void", "charges": [{"charge": "0", "start": {"hydrogen_is": "H₂", "hydrogen": [{"nearest_O_Å": 2.204, "other_H_Å": 0.749, "Bader_charge_e": 0.09}, {"nearest_O_Å": 2.638, "other_H_Å": 0.749, "Bader_charge_e": -0.1}]}, "search": "33 relaxations at neighbouring places, 29 NEBs and 33 saddles", "hops": [{"hop": "from H₂ to one H on metal and a hydroxyl", "saddles_on_the_way": 1, "H_moves_Å": [1.58, 1.74], "film's_change": {"furthest_move": "Ga by 0.76 Å", "move_over_0.5_Å": "1 Ga", "bonds_broken": "1 Ga–O", "bonds_made": "1 In–O, 1 Ga–O and 1 Zn–O"}, "saddle": {"its_unstable_mode_moves_most": "H", "hydrogen": [{"nearest_O_Å": 1.334, "next_O_Å": 2.44, "between_those_O_Å": 2.65, "nearest_O's_metals": "Ga at 1.86 Å (4 O), In at 2.19 Å (6 O), In at 2.38 Å (7 O)", "other_H_Å": 0.935, "Bader_charge_e": 0.38}, {"nearest_O_Å": 2.269, "its_metals": "Ga at 1.87 Å (4 O)", "other_H_Å": 0.935, "Bader_charge_e": -0.4}], "atoms_within_3.5_Å_of_the_moving_H_xyz": "H 0.00 0.00 0.00; H -0.67 -0.12 0.65; O 0.91 0.19 -0.95; Ga -2.27 -0.18 -0.31; O -1.30 -0.97 -1.82; O -1.87 1.54 -1.05; Ga 2.47 0.90 -0.23; In 0.76 -1.86 -1.73; O 0.36 -2.67 0.15; Zn -0.16 2.70 0.14; In -0.50 1.13 -2.61; O 1.84 2.28 0.95; Ga -1.59 1.18 2.70; O -1.31 2.64 1.62; O -2.87 -1.88 0.36; O -1.48 -0.61 3.11", "imaginary_wavenumber_cm⁻¹": 698}, "end": {"hydrogen_is": "one H on metal and a hydroxyl", "hydrogen": [{"nearest_O_Å": 0.99, "next_O_Å": 2.49, "between_those_O_Å": 2.68, "nearest_O's_metals": "Ga at 1.89 Å (4 O), In at 2.26 Å (6 O), In at 2.60 Å (7 O)", "other_H_Å": 1.54, "Bader_charge_e": 0.57}, {"nearest_O_Å": 2.521, "its_metals": "Ga at 1.64 Å (4 O)", "other_H_Å": 1.54, "Bader_charge_e": -0.49}]}, "end_over_the_start_eV": {"r²SCAN": 0.24, "HSE06": 0.15, "DD-PBE0": 0.15, "HISS": 0.18, "HSE06, relaxed": 0.12}, "barrier_eV": {"r²SCAN": 0.64, "HSE06": 0.66, "DD-PBE0": 0.67, "HISS": 0.77, "HSE06, relaxed": 0.66}, "barrier's_range_across_methods": {"eV": 0.13, "percent_of_their_mean": 19}, "zero-point_change_eV": -0.01, "rates": {"100 °C": {"prefactor_THz": 6.9, "log10_of_the_rate_per_second": {"r²SCAN": 4.2, "HSE06": 3.9, "DD-PBE0": 3.7, "HISS": 2.5, "HSE06, relaxed": 3.9}, "range_in_decades": 1.7, "H's_rate_over_D's": 2.1}, "250 °C": {"prefactor_THz": 4.0, "log10_of_the_rate_per_second": {"r²SCAN": 6.5, "HSE06": 6.2, "DD-PBE0": 6.1, "HISS": 5.2, "HSE06, relaxed": 6.2}, "range_in_decades": 1.2, "H's_rate_over_D's": 2.0}, "400 °C": {"prefactor_THz": 2.8, "log10_of_the_rate_per_second": {"r²SCAN": 7.7, "HSE06": 7.5, "DD-PBE0": 7.4, "HISS": 6.7, "HSE06, relaxed": 7.5}, "range_in_decades": 1.0, "H's_rate_over_D's": 1.9}}}, {"hop": "from H₂ to one H on metal and a hydroxyl", "saddles_on_the_way": 1, "H_moves_Å": [1.12, 1.44], "film's_change": {"furthest_move": "O by 0.45 Å", "bonds_broken": "1 Zn–O"}, "saddle": {"its_unstable_mode_moves_most": "H", "hydrogen": [{"nearest_O_Å": 1.159, "next_O_Å": 2.83, "between_those_O_Å": 3.19, "nearest_O's_metals": "Ga at 1.91 Å (4 O), Zn at 2.18 Å (5 O), In at 2.19 Å (6 O)", "other_H_Å": 1.122, "Bader_charge_e": 0.47}, {"nearest_O_Å": 2.277, "its_metals": "Zn at 2.00 Å (4 O)", "other_H_Å": 1.122, "Bader_charge_e": -0.46}], "atoms_within_3.5_Å_of_the_moving_H_xyz": "H 0.00 0.00 0.00; H -0.55 -0.82 -0.53; Zn 1.83 0.17 0.81; O -0.99 -1.70 -1.14; O 0.65 -0.37 2.40; O 2.30 0.75 -0.92; Ga 1.01 1.70 -1.76; O -0.47 1.06 -2.65; Zn -1.38 0.03 2.69; O 1.17 -2.80 0.59; O 0.31 3.06 -0.55; Ga 0.53 -2.21 2.23; Zn 0.48 2.78 1.55; O -2.88 0.18 1.45; Ga -0.10 -3.33 -0.68; In -0.70 -0.98 -3.18; O -1.27 2.16 2.33", "imaginary_wavenumber_cm⁻¹": 863}, "end": {"hydrogen_is": "one H on metal and a hydroxyl", "hydrogen": [{"nearest_O_Å": 0.969, "next_O_Å": 2.91, "between_those_O_Å": 3.18, "nearest_O's_metals": "Ga at 1.99 Å (4 O), Zn at 2.23 Å (5 O), In at 2.24 Å (6 O)", "other_H_Å": 3.025, "Bader_charge_e": 0.6}, {"nearest_O_Å": 2.356, "its_metals": "Zn at 1.59 Å (3 O), Zn at 1.84 Å (4 O)", "other_H_Å": 3.025, "Bader_charge_e": -0.42}]}, "end_over_the_start_eV": {"r²SCAN": 0.16, "HSE06": 0.09, "DD-PBE0": 0.07, "HISS": 0.06, "HSE06, relaxed": 0.08}, "barrier_eV": {"r²SCAN": 0.86, "HSE06": 0.87, "DD-PBE0": 0.89, "HISS": 1.01, "HSE06, relaxed": 0.87}, "barrier's_range_across_methods": {"eV": 0.16, "percent_of_their_mean": 17}, "zero-point_change_eV": -0.07, "rates": {"100 °C": {"prefactor_THz": 160.0, "log10_of_the_rate_per_second": {"r²SCAN": 2.6, "HSE06": 2.4, "DD-PBE0": 2.2, "HISS": 0.5, "HSE06, relaxed": 2.5}, "range_in_decades": 2.1, "H's_rate_over_D's": 3.8}, "250 °C": {"prefactor_THz": 55.0, "log10_of_the_rate_per_second": {"r²SCAN": 5.5, "HSE06": 5.3, "DD-PBE0": 5.2, "HISS": 4.0, "HSE06, relaxed": 5.4}, "range_in_decades": 1.5, "H's_rate_over_D's": 2.9}, "400 °C": {"prefactor_THz": 31.0, "log10_of_the_rate_per_second": {"r²SCAN": 7.1, "HSE06": 7.0, "DD-PBE0": 6.8, "HISS": 5.9, "HSE06, relaxed": 7.0}, "range_in_decades": 1.2, "H's_rate_over_D's": 2.4}}}, {"hop": "H₂ moves to another place", "saddles_on_the_way": 1, "H_moves_Å": [3.8, 4.32], "film's_change": {"furthest_move": "O by 0.61 Å", "move_over_0.5_Å": "1 O", "bonds_made": "1 Ga–O and 1 Zn–O"}, "saddle": {"its_unstable_mode_moves_most": "H", "hydrogen": [{"nearest_O_Å": 1.947, "its_metals": "Ga at 2.20 Å (4 O)", "other_H_Å": 0.751, "Bader_charge_e": -0.03}, {"nearest_O_Å": 1.877, "its_metals": "In at 2.40 Å (6 O)", "other_H_Å": 0.751, "Bader_charge_e": 0.0}], "atoms_within_3.5_Å_of_the_moving_H_xyz": "H 0.00 0.00 0.00; H 0.04 0.24 0.71; O -0.17 -1.60 -0.97; In -2.36 -0.36 -0.20; Zn 2.25 0.30 1.23; O 0.85 1.32 2.11; In 1.54 -0.85 -1.99; Ga -0.38 2.34 1.23; O -2.02 1.74 0.53; O 1.87 -1.65 1.45; O 2.96 0.10 -0.61; O -2.02 -0.08 -2.28; In 0.95 -3.00 0.19; O 1.23 1.16 -2.76; O -2.51 -1.21 1.66; O 0.48 3.21 -0.09; Zn 1.64 2.55 -1.47; Ga -1.38 -1.95 -2.48", "imaginary_wavenumber_cm⁻¹": 258}, "end": {"hydrogen_is": "H₂", "hydrogen": [{"nearest_O_Å": 1.996, "other_H_Å": 0.749, "Bader_charge_e": 0.01}, {"nearest_O_Å": 2.225, "other_H_Å": 0.749, "Bader_charge_e": -0.05}]}, "end_over_the_start_eV": {"r²SCAN": 0.66, "HSE06": 0.7, "DD-PBE0": 0.7, "HISS": 0.77, "HSE06, relaxed": 0.69}, "barrier_eV": {"r²SCAN": 0.97, "HSE06": 0.96, "DD-PBE0": 0.97, "HISS": 1.01, "HSE06, relaxed": 0.96}, "barrier's_range_across_methods": {"eV": 0.05, "percent_of_their_mean": 5}, "zero-point_change_eV": 0.05, "rates": {"100 °C": {"prefactor_THz": 0.073, "log10_of_the_rate_per_second": {"r²SCAN": -2.2, "HSE06": -2.2, "DD-PBE0": -2.2, "HISS": -2.8, "HSE06, relaxed": -2.2}, "range_in_decades": 0.6, "H's_rate_over_D's": 1.2}, "250 °C": {"prefactor_THz": 0.09, "log10_of_the_rate_per_second": {"r²SCAN": 1.6, "HSE06": 1.7, "DD-PBE0": 1.6, "HISS": 1.2, "HSE06, relaxed": 1.7}, "range_in_decades": 0.5, "H's_rate_over_D's": 1.3}, "400 °C": {"prefactor_THz": 0.098, "log10_of_the_rate_per_second": {"r²SCAN": 3.7, "HSE06": 3.8, "DD-PBE0": 3.8, "HISS": 3.4, "HSE06, relaxed": 3.8}, "range_in_decades": 0.4, "H's_rate_over_D's": 1.3}}}]}], "note_on_the_runs": "A run of rough relaxations has up to four, with the time of all and the steps of the longest.", "run_times": ["rough r²SCAN relaxations of a search, in our DFT code, 9 runs (170 atoms): 119 to 532 s each on 8 vCPUs (AMD EPYC, Intel Xeon).", "rough r²SCAN bands, with their saddles and descents, in our DFT code, 29 runs (170 atoms): 389 to 1,934 s each on 8 vCPUs (AMD EPYC, Intel Xeon).", "r²SCAN saddle search and single point, in our DFT code, 3 runs (170 atoms): 267 to 334 s each on 8 vCPUs (AMD EPYC).", "single points in HSE06, DD-PBE0, HISS, with the search for lower states, in our DFT code, 6 runs (170 atoms): 39 to 51 s each on one H200.", "HSE06 saddle search and single point, in our DFT code, 3 runs (170 atoms): 28 to 32 s each on one H200.", "r²SCAN relaxation and single point, in our DFT code, 3 runs (170 atoms): 195 to 218 s each on 8 vCPUs (AMD EPYC).", "HSE06 relaxation and single point, in our DFT code, 3 runs (170 atoms): 22 to 29 s each on one H200.", "the whole cell's rough r²SCAN force constants, by finite differences, in our DFT code, 4 runs (170 atoms): 176 to 437 s each on one H200."]}